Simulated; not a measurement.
{"material": "P2₁3 RuSi(110) on P31c Si₃N₄(10-10)", "family": "junctions of semiconductors and insulators", "design": {"substrate": "Si3N4 P31c", "film": "RuSi", "fit": 1}, "method": "One abrupt interface between two stoichiometric slabs in vacuum, at 0 K, with the film strained to the substrate. Indices are on the axes of each space group's standard setting. Each crystal was relaxed beforehand in r²SCAN+rVV10 in VASP. The learned potential PET-MAD ranked its faces and endings, and with D3 chose the arrangement, and but for magnetic metals and some other magnets set the film's thinning and inner displacements and each slab's far face, which DFT holds as they are. r²SCAN+rVV10 in our DFT code (PAW, 480 eV, dipole correction) relaxed up to 6 Å on each side of the interface, and the same atoms of each slab alone, for up to three pairs of endings. The values are those of the pair with the highest work of separation less the cost of its two cuts, which is the potential's less what the bare slabs gain in DFT. Band edges are those of the unstrained bulk crystals in HSE06, plus any spin–orbit shift from r²SCAN in VASP, lined up by the atoms' potentials in each slab's middle, and followed to the interface along any field there.", "check_against_measurements": {"summary": "The valence offsets were compared with published measurements on 103 pairs, whatever face was measured, and the conduction offsets on 40, many of them derived from measured gaps. They were 0.91 and 0.93 eV off (root mean square). Half of the valence offsets were within 0.38 eV, but 19 missed by over 1 eV, and the worst by 3.9 eV. Sorted afterwards, those with a face that is said to be made neutral by a partly filled plane, or with a warning of a field, did no better than predicting no change, and those with a gap of over 6 eV were about 1.2 eV off. The work and the dipole are unchecked. About a fifth of the library was added after this comparison: most of its magnets, ordered alloys and semimetals, every crystal of over 24 atoms, and those with Pr, Nd or a noble gas.", "properties": {"valence offset": {"bar": "missed, with a mean error in a change of 0.92 eV, against a bar of 0.35 and 1.76 for predicting no change", "least_change_taken_as_resolved": "0.95 eV"}, "conduction offset": {"bar": "missed, with a mean error in a change of 0.70 eV, against a bar of 0.35 and 1.42 for predicting no change", "least_change_taken_as_resolved": "0.95 eV"}}}, "warnings": ["Only those faces of Si₃N₄ that have small cells were tried, so it may have one of lower energy.", "Nothing tests how far the two crystals would react in time, or whether this interface could be grown. Other faces, endings or oxygen contents can give very different values."], "caution": "Some of these results are doubtful; see the notes after them.", "substrate": {"formula": "Si3N4", "space_group": "P31c", "lattice_lengths_A": [7.744, 7.744, 5.614], "face": "(10-10)", "cells_in_the_ending": 1, "outer_planes_before_relaxing": "Si, SiN at 0.7 Å, N₄ at 1.2 Å, Si at 1.7 Å (the cut goes through a plane of Si₂, and leaves it partly filled, with Si)", "on_the_relaxed_bare_face": "each element's outermost atom lies at a depth of 0.0 Å for Si and 0.1 Å for N", "hse06_gap_eV": 6.14, "r2scan_rvv10_gap_without_spin_orbit_coupling_eV": 5.31, "spin_orbit_coupling_included": false, "bare_ionisation_energy_eV": 6.66, "bare_electron_affinity_eV": 0.52}, "film": {"formula": "RuSi", "space_group": "P2_13", "lattice_lengths_A": [4.701, 4.701, 4.701], "face": "(110)", "cells_in_the_ending": 1, "outer_planes_before_relaxing": "Si, RuSi at 0.6 Å, Ru₂ at 1.4 Å, RuSi at 2.2 Å", "on_the_relaxed_bare_face": "each element's outermost atom lies at a depth of 0.0 Å for Si and 0.6 Å for Ru", "note": "The lattice lengths are the unstrained crystal's, and the bare levels the strained film's.", "hse06_gap_eV": 0.7, "r2scan_rvv10_gap_without_spin_orbit_coupling_eV": 0.3, "spin_orbit_coupling_included": true, "bare_ionisation_energy_eV": 5.55, "bare_electron_affinity_eV": 4.85}, "fit": "3 cells of RuSi(110) on 2 of Si₃N₄(10-10), with [1-11] along [1-210], in 86.9 Å² and 336 atoms; the film is strained by −2.5% and −4.9% in the plane and +3.2% along its normal", "values": {"valence_offset_eV": 2.16, "conduction_offset_eV": -3.28, "work_of_separation_J_per_m2": 2.45, "shortest_distance_across_A": 1.76, "interface_dipole_eV": 1.05, "alignment": "straddling (type I), with the lower conduction edge in RuSi and the higher valence edge in RuSi"}, "standard_errors": {}, "definitions": {"valence_offset_eV": "The film's valence edge less the substrate's.", "conduction_offset_eV": "The film's conduction edge less the substrate's.", "work_of_separation_J_per_m2": "The energy to part the interface into two relaxed slabs, with the film still strained.", "shortest_distance_across_A": "The shortest distance between an atom of the substrate and one of the film.", "interface_dipole_eV": "How far joining raises the film's levels against the substrate's, from where a common vacuum level puts them."}, "search": ["the learned potential PET-MAD, with D3's dispersion, relaxed 64 placings of 2 pairs of endings, and has a work of separation of 2.72 J/m² for this one", "Si₃N₄ ends, before relaxing and in one cell of its face, in Si, SiN at 0.7 Å, N₄ at 1.2 Å, Si at 1.7 Å (the cut goes through a plane of Si₂, and leaves it partly filled, with Si)", "RuSi ends, before relaxing and in one cell of its face, in Si, RuSi at 0.6 Å, Ru₂ at 1.4 Å, RuSi at 2.2 Å", "RuSi is chiral, and the search may have laid it in either hand"], "other_endings": ["in the same DFT with Si₃N₄ ending in N₂, Si₂N at 0.5 Å, Si at 1.1 Å, Si at 1.7 Å (the cut goes through a plane of N₄, and leaves it partly filled, with N₂), which ranks 0.25 J/m² behind: valence offset +1.77 eV, conduction offset −3.68 eV, dipole −1.12 eV and work of separation 2.42 J/m², with a bare ionisation energy of 8.44 eV for Si₃N₄ and Si–N nearest across (its joined cell's furthest atom, of Si, moved 1.65 Å; less sure, for next to no gap in the joined cell, states deep in a bare slab's gap, a rearranged joined cell and a rearranged bare slab)"], "bonding": "shortest distance across 1.76 Å (Si–N, the film's atom first); contacts within 1.17 times their covalent radii and 0.7 Å of both atoms' shortest: Si–N 5.8 per nm² at 1.76–1.95 Å, Ru–N 3.5 per nm² at 2.15–2.38 Å, Si–Si 2.3 per nm² at 2.23–2.46 Å, Ru–Si 6.9 per nm² at 2.29–2.60 Å", "structure": {"cell_A": [[0.0, 7.744, 0.0], [-11.227, 0.0, 0.0], [0.0, 0.0, 57.6]], "symbols": "Si Si N N N N N Si Si Si Si N N N N N N Si Si Si Si N N N N N Si Si Si Si N N N N N Si Si Si Si N N N N N N Si Si Si Si N N N N N Si Si Si Si N N N N N Si Si Si Si N N N N N N Si Si Si Si N N N N N Si Si Si Si N N N N N Si Si Si Si N N N N N N Si Si Si Si N N N N N Si Si Si Si N N N N N Si Si Si Si N N N N N N Si Si Si Si N N N N N Si Si Si Si N N N N N Si Si Si Si N N N N N N Si Si Si Si N N N N N Si Si Si Ru Si Ru Ru Ru Si Si Si Ru Si Ru Ru Ru Si Si Si Ru Si Ru Ru Ru Si Si Si Ru Si Ru Ru Ru Si Si Si Ru Si Ru Ru Ru Si Si Si Ru Si Ru Ru Ru Si Si Si Ru Si Ru Ru Ru Si Si Si Ru Si Ru Ru Ru Si Si Si Ru Si Ru Ru Ru Si Si Si Ru Si Ru Ru Ru Si Si Si Ru Si Ru Ru Ru Si Si Si Ru Si Ru Ru Ru Si Si Si Ru Si Ru Ru Ru Si Si Si Ru Si Ru Ru Ru Si Si Si Ru Si Ru Ru Ru Si Si Si Ru Si Ru Ru Ru Si Si Si Ru Si Ru Ru Ru Si Si Si Ru Si Ru Ru Ru Si Si Si Ru Si Ru Ru Ru Si Si Si Ru Si Ru Ru Ru Si Si Si Ru Si Ru Ru Ru Si Si", "substrate_atoms": 168, "positions_from_the_learned_potential_A": [[-0.04, 0.75, 7.13], [-2.97, 2.34, 7.75], [-4.02, 1.05, 7.27], [-1.34, 1.63, 7.6], [-3.43, 3.83, 7.4], [-5.53, 6.88, 7.62], [-2.66, 6.31, 7.98], [-3.93, 7.31, 8.23], [-1.16, 6.42, 8.74], [-1.21, 1.58, 9.42], [-2.96, 4.72, 8.72], [-1.27, 4.86, 9.42], [-2.72, 2.3, 9.57], [-4.03, 7.73, 9.9], [-1.15, 7.7, 9.91], [-5.45, 2.43, 9.91], [-4.15, 4.97, 10.03], [-0.03, 4.11, 10.34], [-4.01, 1.61, 10.43], [-4.0, 6.41, 10.98], [-1.17, 7.4, 11.59], [-5.39, 6.51, 12.0], [-2.6, 6.5, 11.98], [-0.32, 3.87, 12.08], [-4.08, 1.69, 12.15], [-1.28, 1.16, 12.46], [-0.0, 2.3, 12.73], [-0.0, 5.22, 13.11], [-2.81, 1.35, 13.28], [-2.81, 6.17, 13.66], [-4.08, 5.03, 13.93], [-1.28, 5.56, 14.24], [-3.12, 7.74, 14.31], [-5.4, 2.66, 14.41], [-2.59, 2.63, 14.44], [-3.97, 3.56, 14.85], [-1.17, 2.56, 15.43], [-1.17, 5.5, 15.97], [-2.81, 0.22, 16.0], [-1.28, 1.03, 16.24], [-2.59, 6.32, 16.53], [-3.97, 3.87, 16.55], [-1.16, 3.87, 16.55], [-5.4, 6.32, 16.57], [-4.08, 1.03, 16.85], [-0.0, 0.22, 17.1], [-3.97, 5.5, 17.13], [-3.97, 2.56, 17.67], [-1.17, 3.56, 18.25], [-5.4, 2.63, 18.66], [-2.59, 2.66, 18.68], [-0.32, 0.0, 18.78], [-4.08, 5.56, 18.86], [-1.28, 5.03, 19.16], [-0.0, 6.17, 19.43], [-0.0, 1.35, 19.82], [-2.81, 5.22, 19.98], [-2.81, 2.3, 20.37], [-4.08, 1.16, 20.64], [-1.28, 1.7, 20.93], [-3.13, 3.88, 21.05], [-5.39, 6.52, 21.12], [-2.58, 6.49, 21.15], [-3.97, 7.42, 21.54], [-1.16, 6.43, 22.14], [-1.17, 1.68, 22.65], [-2.82, 4.1, 22.75], [-1.31, 4.94, 23.05], [-2.6, 2.45, 23.26], [-4.0, 7.73, 23.23], [-1.17, 0.05, 23.21], [-5.42, 2.53, 23.3], [-4.07, 4.88, 23.73], [-0.02, 4.1, 23.93], [-4.02, 1.63, 23.79], [-3.96, 6.46, 24.44], [-1.14, 7.44, 24.87], [-5.32, 6.51, 25.5], [-2.68, 7.0, 25.45], [-0.4, 3.59, 25.54], [-4.21, 1.62, 25.5], [-0.59, 0.68, 26.22], [-10.87, 2.2, 26.3], [-3.3, 0.52, 26.54], [-5.66, 0.75, 7.13], [-8.59, 2.34, 7.75], [-9.63, 1.05, 7.27], [-6.95, 1.63, 7.6], [-9.04, 3.83, 7.4], [-11.15, 6.88, 7.62], [-8.28, 6.31, 7.98], [-9.55, 7.31, 8.23], [-6.77, 6.42, 8.74], [-6.82, 1.58, 9.42], [-8.57, 4.72, 8.72], [-6.88, 4.86, 9.42], [-8.33, 2.3, 9.57], [-9.64, 7.73, 9.9], [-6.77, 7.7, 9.91], [-11.06, 2.43, 9.91], [-9.76, 4.97, 10.03], [-5.64, 4.11, 10.34], [-9.63, 1.61, 10.43], [-9.61, 6.41, 10.98], [-6.79, 7.4, 11.59], [-11.0, 6.51, 12.0], [-8.21, 6.5, 11.98], [-5.93, 3.87, 12.08], [-9.7, 1.69, 12.15], [-6.89, 1.16, 12.46], [-5.61, 2.3, 12.73], [-5.61, 5.22, 13.11], [-8.42, 1.35, 13.28], [-8.42, 6.17, 13.66], [-9.7, 5.03, 13.93], [-6.89, 5.56, 14.24], [-8.74, 7.74, 14.31], [-11.01, 2.66, 14.41], [-8.2, 2.63, 14.44], [-9.59, 3.56, 14.85], [-6.78, 2.56, 15.43], [-6.78, 5.5, 15.97], [-8.42, 0.22, 16.0], [-6.89, 1.03, 16.24], [-8.2, 6.32, 16.53], [-9.58, 3.87, 16.55], [-6.78, 3.87, 16.55], [-11.01, 6.32, 16.57], [-9.7, 1.03, 16.85], [-5.61, 0.22, 17.1], [-9.59, 5.5, 17.13], [-9.59, 2.56, 17.67], [-6.78, 3.56, 18.25], [-11.01, 2.63, 18.66], [-8.2, 2.66, 18.68], [-5.93, 0.0, 18.78], [-9.7, 5.56, 18.86], [-6.89, 5.03, 19.16], [-5.61, 6.17, 19.43], [-5.61, 1.35, 19.82], [-8.42, 5.22, 19.98], [-8.42, 2.3, 20.37], [-9.7, 1.16, 20.64], [-6.88, 1.68, 20.94], [-8.73, 3.88, 21.02], [-11.01, 6.51, 21.12], [-8.18, 6.49, 21.14], [-9.58, 7.41, 21.51], [-6.77, 6.44, 22.15], [-6.75, 1.65, 22.66], [-8.41, 4.1, 22.71], [-6.9, 4.96, 23.05], [-8.18, 2.45, 23.16], [-9.59, 7.73, 23.19], [-6.73, 0.01, 23.28], [-11.0, 2.51, 23.2], [-9.66, 4.85, 23.62], [-5.67, 4.14, 23.97], [-9.6, 1.64, 23.66], [-9.62, 6.42, 24.33], [-6.67, 7.35, 24.95], [-11.1, 6.35, 25.18], [-8.3, 6.84, 25.39], [-6.28, 3.83, 25.64], [-9.5, 1.73, 25.36], [-6.77, 0.99, 26.03], [-5.66, 2.27, 26.25], [-8.46, 0.72, 26.2], [-1.0, 2.07, 50.47], [-10.71, 0.3, 49.95], [-1.74, 7.28, 49.89], [-0.14, 5.54, 49.19], [-10.49, 2.89, 49.02], [-1.52, 1.42, 48.18], [-1.49, 3.78, 48.4], [-11.2, 7.31, 47.64], [-10.32, 4.67, 47.19], [-8.87, 2.85, 46.58], [-11.11, 2.12, 46.6], [-2.02, 2.86, 45.77], [-1.09, 0.27, 45.63], [-10.86, 4.0, 44.85], [-3.37, 1.16, 44.84], [-9.34, 2.1, 44.26], [-0.94, 2.1, 43.75], [-10.77, 0.26, 43.17], [-1.77, 7.24, 43.18], [-3.89, 0.27, 42.35], [-10.43, 2.84, 42.23], [-1.51, 1.42, 41.42], [-1.5, 3.74, 41.41], [-11.21, 7.27, 40.83], [-2.81, 7.26, 40.32], [-8.9, 2.85, 39.74], [-11.13, 2.08, 39.75], [-2.01, 2.85, 38.92], [-1.08, 0.26, 38.8], [-10.86, 4.0, 37.99], [-3.37, 1.16, 37.98], [-9.34, 2.1, 37.4], [-0.94, 2.1, 36.89], [-10.77, 0.26, 36.31], [-1.77, 7.24, 36.32], [-3.89, 0.27, 35.49], [-10.43, 2.84, 35.37], [-1.51, 1.42, 34.56], [-1.5, 3.74, 34.55], [-11.21, 7.27, 33.97], [-2.81, 7.26, 33.46], [-8.9, 2.85, 32.88], [-11.13, 2.08, 32.89], [-2.04, 2.86, 32.09], [-1.09, 0.26, 31.96], [-10.87, 3.99, 31.18], [-3.39, 1.1, 31.19], [-9.35, 2.17, 30.6], [-0.99, 2.1, 30.1], [-10.75, 0.25, 29.54], [-1.78, 7.21, 29.34], [-3.93, 0.2, 28.7], [-10.58, 2.85, 28.55], [-1.65, 1.55, 27.86], [-0.96, 4.08, 27.14], [-11.03, 6.87, 26.89], [-4.75, 4.65, 50.47], [-3.22, 2.88, 49.95], [-5.48, 2.12, 49.89], [-3.89, 0.38, 49.19], [-3.01, 5.47, 49.02], [-5.27, 4.0, 48.18], [-5.24, 6.36, 48.4], [-3.72, 2.15, 47.64], [-2.83, 7.25, 47.19], [-1.39, 5.43, 46.58], [-3.63, 4.7, 46.6], [-5.76, 5.44, 45.77], [-4.83, 2.85, 45.63], [-3.38, 6.58, 44.85], [-7.11, 3.74, 44.84], [-1.86, 4.69, 44.26], [-4.69, 4.68, 43.75], [-3.29, 2.85, 43.17], [-5.51, 2.08, 43.18], [-7.63, 2.85, 42.35], [-2.95, 5.42, 42.23], [-5.25, 4.0, 41.42], [-5.24, 6.32, 41.41], [-3.73, 2.1, 40.83], [-6.56, 2.1, 40.32], [-1.42, 5.43, 39.74], [-3.64, 4.66, 39.75], [-5.76, 5.43, 38.92], [-4.82, 2.84, 38.8], [-3.38, 6.58, 37.99], [-7.11, 3.74, 37.98], [-1.86, 4.69, 37.4], [-4.69, 4.68, 36.89], [-3.29, 2.85, 36.31], [-5.51, 2.08, 36.32], [-7.63, 2.85, 35.49], [-2.95, 5.42, 35.37], [-5.25, 4.0, 34.56], [-5.24, 6.32, 34.55], [-3.73, 2.1, 33.97], [-6.56, 2.1, 33.46], [-1.42, 5.43, 32.88], [-3.64, 4.66, 32.89], [-5.77, 5.43, 32.07], [-4.84, 2.84, 31.98], [-3.36, 6.53, 31.13], [-7.11, 3.72, 31.06], [-1.83, 4.7, 30.46], [-4.7, 4.77, 30.01], [-3.39, 2.86, 29.61], [-5.52, 2.04, 29.35], [-7.63, 2.93, 28.74], [-2.92, 5.32, 28.42], [-5.26, 3.99, 27.72], [-5.18, 6.37, 27.37], [-3.16, 3.18, 27.29], [-8.49, 7.23, 50.47], [-6.97, 5.46, 49.95], [-9.22, 4.7, 49.89], [-7.63, 2.96, 49.19], [-6.75, 0.31, 49.02], [-9.01, 6.58, 48.18], [-8.98, 1.2, 48.4], [-7.46, 4.73, 47.64], [-6.58, 2.08, 47.19], [-5.13, 0.27, 46.58], [-7.37, 7.28, 46.6], [-9.51, 0.28, 45.77], [-8.57, 5.43, 45.63], [-7.12, 1.42, 44.85], [-10.85, 6.32, 44.84], [-5.6, 7.27, 44.26], [-8.43, 7.26, 43.75], [-7.03, 5.43, 43.17], [-9.25, 4.66, 43.18], [-0.14, 5.43, 42.35], [-6.69, 0.26, 42.23], [-8.99, 6.58, 41.42], [-8.98, 1.16, 41.41], [-7.47, 4.69, 40.83], [-10.3, 4.68, 40.32], [-5.16, 0.26, 39.74], [-7.38, 7.24, 39.75], [-9.5, 0.27, 38.92], [-8.56, 5.42, 38.8], [-7.12, 1.42, 37.99], [-10.85, 6.32, 37.98], [-5.6, 7.27, 37.4], [-8.43, 7.26, 36.89], [-7.03, 5.43, 36.31], [-9.25, 4.66, 36.32], [-0.14, 5.43, 35.49], [-6.69, 0.26, 35.37], [-8.99, 6.58, 34.56], [-8.98, 1.16, 34.55], [-7.47, 4.69, 33.97], [-10.3, 4.68, 33.46], [-5.16, 0.26, 32.88], [-7.38, 7.24, 32.89], [-9.5, 0.27, 32.09], [-8.55, 5.41, 31.93], [-7.1, 1.37, 31.13], [-10.86, 6.3, 31.19], [-5.59, 7.27, 30.47], [-8.4, 7.22, 30.07], [-7.0, 5.5, 29.42], [-9.26, 4.67, 29.39], [-0.13, 5.5, 28.69], [-6.72, 0.29, 28.35], [-8.86, 6.55, 27.54], [-9.01, 1.15, 28.36], [-7.51, 4.51, 27.05]], "relaxed_positions_A": [[-0.04, 0.75, 7.13], [-2.97, 2.34, 7.75], [-4.02, 1.05, 7.27], [-1.34, 1.63, 7.6], [-3.43, 3.83, 7.4], [-5.53, 6.88, 7.62], [-2.66, 6.31, 7.98], [-3.93, 7.31, 8.23], [-1.16, 6.42, 8.74], [-1.21, 1.58, 9.42], [-2.96, 4.72, 8.72], [-1.27, 4.86, 9.42], [-2.72, 2.3, 9.57], [-4.03, 7.73, 9.9], [-1.15, 7.7, 9.91], [-5.45, 2.43, 9.91], [-4.15, 4.97, 10.03], [-0.03, 4.11, 10.34], [-4.01, 1.61, 10.43], [-4.0, 6.41, 10.98], [-1.17, 7.4, 11.59], [-5.39, 6.51, 12.0], [-2.6, 6.5, 11.98], [-0.32, 3.87, 12.08], [-4.08, 1.69, 12.15], [-1.28, 1.16, 12.46], [-0.0, 2.3, 12.73], [-0.0, 5.22, 13.11], [-2.81, 1.35, 13.28], [-2.81, 6.17, 13.66], [-4.08, 5.03, 13.93], [-1.28, 5.56, 14.24], [-3.12, 7.74, 14.31], [-5.4, 2.66, 14.41], [-2.59, 2.63, 14.44], [-3.97, 3.56, 14.85], [-1.17, 2.56, 15.43], [-1.17, 5.5, 15.97], [-2.81, 0.22, 16.0], [-1.28, 1.03, 16.24], [-2.59, 6.32, 16.53], [-3.97, 3.87, 16.55], [-1.16, 3.87, 16.55], [-5.4, 6.32, 16.57], [-4.08, 1.03, 16.85], [-0.0, 0.22, 17.1], [-3.97, 5.5, 17.13], [-3.97, 2.56, 17.67], [-1.17, 3.56, 18.25], [-5.4, 2.63, 18.66], [-2.59, 2.66, 18.68], [-0.32, 0.0, 18.78], [-4.08, 5.56, 18.86], [-1.28, 5.03, 19.16], [-0.0, 6.17, 19.43], [-0.0, 1.35, 19.82], [-2.81, 5.22, 19.98], [-2.81, 2.3, 20.37], [-4.08, 1.16, 20.64], [-1.28, 1.69, 20.93], [-3.11, 3.88, 21.06], [-5.39, 6.51, 21.12], [-2.58, 6.49, 21.15], [-3.98, 7.42, 21.56], [-1.17, 6.44, 22.16], [-1.17, 1.68, 22.66], [-2.83, 4.11, 22.77], [-1.31, 4.94, 23.07], [-2.61, 2.46, 23.26], [-4.01, 7.73, 23.24], [-1.16, 0.06, 23.23], [-5.42, 2.54, 23.31], [-4.08, 4.89, 23.74], [-0.01, 4.12, 23.96], [-4.02, 1.63, 23.8], [-3.98, 6.47, 24.47], [-1.14, 7.42, 24.91], [-5.34, 6.53, 25.54], [-2.69, 7.01, 25.49], [-0.4, 3.59, 25.57], [-4.2, 1.61, 25.51], [-0.58, 0.65, 26.29], [-10.88, 2.17, 26.33], [-3.29, 0.54, 26.59], [-5.66, 0.75, 7.13], [-8.59, 2.34, 7.75], [-9.63, 1.05, 7.27], [-6.95, 1.63, 7.6], [-9.04, 3.83, 7.4], [-11.15, 6.88, 7.62], [-8.28, 6.31, 7.98], [-9.55, 7.31, 8.23], [-6.77, 6.42, 8.74], [-6.82, 1.58, 9.42], [-8.57, 4.72, 8.72], [-6.88, 4.86, 9.42], [-8.33, 2.3, 9.57], [-9.64, 7.73, 9.9], [-6.77, 7.7, 9.91], [-11.06, 2.43, 9.91], [-9.76, 4.97, 10.03], [-5.64, 4.11, 10.34], [-9.63, 1.61, 10.43], [-9.61, 6.41, 10.98], [-6.79, 7.4, 11.59], [-11.0, 6.51, 12.0], [-8.21, 6.5, 11.98], [-5.93, 3.87, 12.08], [-9.7, 1.69, 12.15], [-6.89, 1.16, 12.46], [-5.61, 2.3, 12.73], [-5.61, 5.22, 13.11], [-8.42, 1.35, 13.28], [-8.42, 6.17, 13.66], [-9.7, 5.03, 13.93], [-6.89, 5.56, 14.24], [-8.74, 7.74, 14.31], [-11.01, 2.66, 14.41], [-8.2, 2.63, 14.44], [-9.59, 3.56, 14.85], [-6.78, 2.56, 15.43], [-6.78, 5.5, 15.97], [-8.42, 0.22, 16.0], [-6.89, 1.03, 16.24], [-8.2, 6.32, 16.53], [-9.58, 3.87, 16.55], [-6.78, 3.87, 16.55], [-11.01, 6.32, 16.57], [-9.7, 1.03, 16.85], [-5.61, 0.22, 17.1], [-9.59, 5.5, 17.13], [-9.59, 2.56, 17.67], [-6.78, 3.56, 18.25], [-11.01, 2.63, 18.66], [-8.2, 2.66, 18.68], [-5.93, 0.0, 18.78], [-9.7, 5.56, 18.86], [-6.89, 5.03, 19.16], [-5.61, 6.17, 19.43], [-5.61, 1.35, 19.82], [-8.42, 5.22, 19.98], [-8.42, 2.3, 20.37], [-9.7, 1.16, 20.64], [-6.88, 1.68, 20.94], [-8.72, 3.88, 21.02], [-11.02, 6.51, 21.12], [-8.19, 6.5, 21.13], [-9.59, 7.41, 21.52], [-6.77, 6.43, 22.14], [-6.75, 1.65, 22.67], [-8.41, 4.1, 22.71], [-6.91, 4.95, 23.04], [-8.19, 2.45, 23.15], [-9.59, 7.74, 23.19], [-6.73, 0.0, 23.24], [-11.01, 2.52, 23.22], [-9.66, 4.86, 23.63], [-5.67, 4.15, 23.98], [-9.6, 1.65, 23.68], [-9.6, 6.43, 24.34], [-6.67, 7.38, 24.93], [-11.08, 6.33, 25.2], [-8.29, 6.88, 25.41], [-6.25, 3.86, 25.66], [-9.52, 1.72, 25.38], [-6.78, 1.08, 25.86], [-5.65, 2.29, 26.24], [-8.41, 0.77, 26.23], [-0.99, 2.09, 50.58], [-10.7, 0.32, 50.06], [-1.73, 7.31, 50.0], [-0.13, 5.56, 49.29], [-10.48, 2.91, 49.13], [-1.51, 1.44, 48.29], [-1.48, 3.8, 48.51], [-11.19, 7.33, 47.74], [-10.31, 4.69, 47.29], [-8.86, 2.87, 46.69], [-11.1, 2.14, 46.7], [-2.01, 2.89, 45.88], [-1.08, 0.3, 45.74], [-10.85, 4.02, 44.96], [-3.36, 1.18, 44.95], [-9.33, 2.13, 44.36], [-0.93, 2.12, 43.85], [-10.76, 0.29, 43.27], [-1.76, 7.27, 43.29], [-3.88, 0.29, 42.46], [-10.42, 2.86, 42.33], [-1.5, 1.44, 41.53], [-1.49, 3.76, 41.52], [-11.2, 7.29, 40.93], [-2.8, 7.29, 40.42], [-8.89, 2.87, 39.84], [-11.11, 2.1, 39.86], [-2.0, 2.87, 39.03], [-1.07, 0.28, 38.9], [-10.85, 4.02, 38.1], [-3.36, 1.18, 38.09], [-9.33, 2.13, 37.5], [-0.93, 2.12, 36.99], [-10.76, 0.29, 36.41], [-1.76, 7.27, 36.43], [-3.88, 0.29, 35.6], [-10.42, 2.86, 35.47], [-1.5, 1.44, 34.67], [-1.49, 3.76, 34.66], [-11.2, 7.29, 34.07], [-2.8, 7.29, 33.56], [-8.89, 2.87, 32.98], [-11.11, 2.1, 33.0], [-2.0, 2.88, 32.19], [-1.07, 0.28, 32.08], [-10.84, 4.04, 31.27], [-3.38, 1.14, 31.3], [-9.32, 2.19, 30.66], [-0.94, 2.15, 30.16], [-10.75, 0.28, 29.67], [-1.74, 7.25, 29.46], [-3.91, 0.15, 28.77], [-10.53, 2.86, 28.6], [-1.63, 1.58, 27.92], [-0.94, 4.09, 27.17], [-10.97, 6.84, 26.92], [-4.74, 4.68, 50.58], [-3.21, 2.9, 50.06], [-5.47, 2.15, 50.0], [-3.88, 0.4, 49.29], [-3.0, 5.5, 49.13], [-5.25, 4.03, 48.29], [-5.22, 6.38, 48.51], [-3.7, 2.17, 47.74], [-2.82, 7.27, 47.29], [-1.38, 5.45, 46.69], [-3.62, 4.73, 46.7], [-5.75, 5.47, 45.88], [-4.82, 2.88, 45.74], [-3.37, 6.61, 44.96], [-7.1, 3.76, 44.95], [-1.85, 4.71, 44.36], [-4.67, 4.71, 43.85], [-3.28, 2.87, 43.27], [-5.5, 2.1, 43.29], [-7.62, 2.87, 42.46], [-2.94, 5.44, 42.33], [-5.24, 4.02, 41.53], [-5.23, 6.35, 41.52], [-3.72, 2.13, 40.93], [-6.55, 2.12, 40.42], [-1.41, 5.45, 39.84], [-3.63, 4.69, 39.86], [-5.75, 5.45, 39.03], [-4.81, 2.86, 38.9], [-3.37, 6.61, 38.1], [-7.1, 3.76, 38.09], [-1.85, 4.71, 37.5], [-4.67, 4.71, 36.99], [-3.28, 2.87, 36.41], [-5.5, 2.1, 36.43], [-7.62, 2.87, 35.6], [-2.94, 5.44, 35.47], [-5.24, 4.02, 34.67], [-5.23, 6.35, 34.66], [-3.72, 2.13, 34.07], [-6.55, 2.12, 33.56], [-1.41, 5.45, 32.98], [-3.63, 4.69, 33.0], [-5.74, 5.45, 32.16], [-4.81, 2.86, 32.1], [-3.34, 6.58, 31.24], [-7.1, 3.74, 31.2], [-1.82, 4.73, 30.58], [-4.66, 4.75, 30.11], [-3.36, 2.85, 29.7], [-5.5, 2.02, 29.48], [-7.61, 2.86, 28.81], [-2.9, 5.35, 28.53], [-5.24, 3.96, 27.81], [-5.21, 6.37, 27.42], [-3.12, 3.22, 27.4], [-8.48, 7.26, 50.58], [-6.95, 5.49, 50.06], [-9.21, 4.73, 50.0], [-7.62, 2.98, 49.29], [-6.74, 0.33, 49.13], [-9.0, 6.61, 48.29], [-8.97, 1.22, 48.51], [-7.45, 4.75, 47.74], [-6.56, 2.11, 47.29], [-5.12, 0.29, 46.69], [-7.36, 7.31, 46.7], [-9.49, 0.31, 45.88], [-8.56, 5.46, 45.74], [-7.11, 1.44, 44.96], [-10.84, 6.35, 44.95], [-5.59, 7.29, 44.36], [-8.42, 7.29, 43.85], [-7.02, 5.45, 43.27], [-9.24, 4.69, 43.29], [-0.13, 5.45, 42.46], [-6.68, 0.28, 42.33], [-8.98, 6.61, 41.53], [-8.97, 1.18, 41.52], [-7.46, 4.71, 40.93], [-10.29, 4.71, 40.42], [-5.15, 0.29, 39.84], [-7.37, 7.27, 39.86], [-9.49, 0.29, 39.03], [-8.55, 5.44, 38.9], [-7.11, 1.44, 38.1], [-10.84, 6.35, 38.09], [-5.59, 7.29, 37.5], [-8.42, 7.29, 36.99], [-7.02, 5.45, 36.41], [-9.24, 4.69, 36.43], [-0.13, 5.45, 35.6], [-6.68, 0.28, 35.47], [-8.98, 6.61, 34.67], [-8.97, 1.18, 34.66], [-7.46, 4.71, 34.07], [-10.29, 4.71, 33.56], [-5.15, 0.29, 32.98], [-7.37, 7.27, 33.0], [-9.48, 0.29, 32.2], [-8.54, 5.44, 32.05], [-7.09, 1.43, 31.28], [-10.86, 6.34, 31.28], [-5.57, 7.29, 30.62], [-8.41, 7.23, 30.16], [-7.01, 5.43, 29.57], [-9.24, 4.67, 29.45], [-0.14, 5.51, 28.75], [-6.69, 0.19, 28.63], [-8.77, 6.38, 27.55], [-9.0, 1.08, 28.36], [-7.47, 4.43, 27.07]], "largest_force_eV_per_A": 0.063}, "notes_on_the_results": {"warnings": ["Alone, the slab of Si₃N₄ has states deep in its gap, as a face that isn't fully reconstructed does. Its bare levels, the dipole and the work may therefore be far from a real surface's, and so may the line-up where the crystals hardly bond.", "Alone, the slab of RuSi has states deep in its gap, as a face that isn't fully reconstructed does. Its bare levels, the dipole and the work may therefore be far from a real surface's, and so may the line-up where the crystals hardly bond.", "The joined cell has next to no gap in r²SCAN, so the offsets depend on how the states there are filled.", "The joined cell has rearranged, moving an atom of Si in RuSi by 1.3 Å, and another search could end elsewhere."]}, "run_times": ["structure search with the learned potential PET-MAD and D3 (336 atoms): 2,022 s on 16 vCPUs (AMD EPYC).", "r²SCAN+rVV10 potentials and edges of a bulk crystal in our DFT code, 2 runs (8 to 28 atoms): 6 to 8 s each on 16 vCPUs (AMD EPYC).", "HSE06 band edges of a bulk crystal in our DFT code, 2 runs (8 to 28 atoms): 9 to 12 s each on 16 vCPUs (AMD EPYC).", "r²SCAN+rVV10 relaxation of a slab in our DFT code, 5 runs (168 to 336 atoms): 119 to 3,016 s each on 16 vCPUs (AMD EPYC, Intel Xeon).", "r²SCAN+rVV10 single point of a slab in our DFT code, 2 runs (336 atoms): 279 to 320 s each on 60 vCPUs (AMD EPYC, Intel Xeon).", "r²SCAN+rVV10 single point of a slab in our DFT code, 3 runs (168 atoms): 145 to 224 s each on 16 vCPUs (AMD EPYC, Intel Xeon)."]}